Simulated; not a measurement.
{"formula": "Ra3In2O5F2", "space_group": "I4/mmm", "property": "effective masses", "method": {"name": "r²SCAN without spin–orbit coupling or phonons, as the bare bands' conductivity masses, averaged over each edge's carriers at 300 K", "program": "The DFT code and BoltzTraP2 26.3.1", "known_error": "In our tests against HSE06 with spin–orbit coupling, r²SCAN's mean masses were 8% off for the electrons of 12 semiconductors and 13% off for the holes of nine, which were mostly too light."}, "notes": ["A carrier's mass is the harmonic mean over directions.", "The distance to the next band is the least at one k-point, among the states within 0.1 eV of the edge.", "Values are capped at 50 mₑ. A heavier mass is only rough, and the interpolation's noise can make it far too light.", "Coordinates of k are in the reciprocal axes of the conventional cell.", "The remaining notes are on the crystal's structure and ground state.", "Nearly all the compounds of Ra from which the hull is built are copies of like elements' compounds, so a missing competing phase is likelier than usual.", "The gap of an oxide of Zn, Cd, In or tetravalent Sn in r²SCAN is often half the real one."], "values": {"electron_mass_mₑ": 0.3, "electron_masses_by_direction_mₑ": {"in the ab plane": 0.24, "along c": 0.57}, "electron_density_of_states_mass_mₑ": 0.31, "effective_density_of_conduction_states_at_300_K_per_cm3": 4.4e+18, "conduction_bottom_at": "Γ", "distance_to_the_next_conduction_band_eV": 1.28, "hole_mass_mₑ": 0.86, "hole_masses_by_direction_mₑ": {"in the ab plane": 0.58, "along c": "over 50"}, "hole_density_of_states_mass_mₑ": 2.5, "effective_density_of_valence_states_at_300_K_per_cm3": 1e+20, "valence_top_at": "zone-boundary point k = (0.5, 0.5, 0)", "distance_to_the_next_valence_band_eV": 0.0}, "structure": {"cell": {"a": 4.236, "c": 23.397}, "sites": [["Ra", "2a", 0, 0, 0], ["Ra", "4e", 0, 0, 0.1764], ["In", "4e", 0, 0, 0.4104], ["O", "2b", 0, 0, 0.5], ["O", "8g", 0, 0.5, 0.1018], ["F", "4e", 0, 0, 0.2992]], "relaxed_in": "r²SCAN", "starting_structure": "a guess, made by putting other elements into another crystal's structure, with its cell estimated from like compounds, by learned potentials and a fit to DFT's volumes"}, "ground_state": {"method": "r²SCAN", "program": "dft", "energy_above_hull_meV_per_atom": 0, "magnetic_order": "none"}, "notes_on_the_results": {"notes": ["Holes, whose edge lies at the zone-boundary point k = (0.5, 0.5, 0): 0.58 mₑ in the ab plane and over 11000 along c, with a harmonic mean of 0.86. Their density-of-states mass, with all bands and valleys, is 2.53 mₑ. Two bands meet at the edge, to within 5 meV."]}, "run_times": {"this_property": ["r²SCAN single point with band energies, 3 runs (12 atoms, 49 k-points): from 5 s (bands at 1 k-point) to 12 s (bands at 61 k-points) on 4 vCPUs (AMD EPYC), summing to 25 s.", "r²SCAN single point with band energies, 4 runs (12 atoms, 49 k-points): from 13 s (bands at 106 k-points) to 23 s (bands at 320 k-points) on 16 vCPUs (Intel Xeon), summing to 71 s.", "BoltzTraP2, band interpolation and Boltzmann transport (12 atoms, 5 bands, 330 irreducible k-points): 12 s on 4 vCPUs (AMD EPYC).", "Together these used 21 vCPU-minutes."]}}